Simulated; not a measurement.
{"material": "amorphous Al₄₂Y₃₆Si₁₄Ta₈ oxide", "family": "silicate, aluminate and oxynitride glasses", "design": {"Al": 42, "Mg": 0, "Sr": 0, "La": 0, "Y": 36, "Sc": 0, "Ta": 8, "Ti": 0, "nitrogen": 0}, "nominal_atomic_percent": {"Al": 15.85, "Y": 13.59, "Si": 5.28, "Ta": 3.02, "O": 62.26}, "method": "One small cell of this glass, which a learned potential quenched from the melt. r²SCAN in the DFT code relaxed the atoms without spin, in a cell whose volume the potential had set, and HSE06 was run on the result. A gap lies between a cell's highest filled and lowest empty levels at Γ, so tail and defect states count. The formation energy is from the elements' crystals and O₂ and N₂ molecules, with no correction. The quench is many orders of magnitude faster than any real melt's, and the glass has no hydrogen or pores, so a deposited film may be denser or lighter. This composition may crystallise or unmix when it is really melted.", "check_against_measurements": "None of these values has been checked against measurements.", "atoms_in_the_cell": {"Al": 13, "O": 49, "Si": 4, "Ta": 2, "Y": 11}, "shows_crystalline_order": false, "formation_energy_ev_per_atom": -3.365, "r2scan_gap_ev": 4.476, "hse06_gap_ev": 5.63, "relaxation": {"converged": true, "steps": 11, "energy_change_ev": -0.117, "largest_force_left_ev_per_angstrom": 0.044}, "structure_from_the_learned_potential": {"cubic_cell_side_angstrom": 10.062, "positions_angstrom": {"Al": [[4.812, 5.656, 3.415], [7.81, 5.458, 2.163], [7.487, 2.592, 2.172], [9.704, 0.629, 1.329], [5.903, 8.458, 3.256], [4.092, 9.575, 0.956], [5.101, 3.774, 5.983], [2.222, 5.522, 1.686], [8.949, 7.367, 4.027], [9.987, 7.698, 1.309], [2.665, 7.094, 9.545], [5.246, 2.256, 0.072], [6.941, 3.648, 8.392]], "O": [[10.021, 1.274, 7.707], [8.162, 0.986, 1.962], [3.678, 4.677, 6.525], [0.275, 7.895, 3.032], [5.019, 4.143, 4.28], [8.671, 6.555, 1.093], [3.348, 2.588, 0.38], [5.081, 7.209, 4.232], [6.914, 2.015, 9.144], [5.166, 8.348, 1.628], [0.344, 3.117, 5.907], [7.038, 7.979, 8.954], [4.899, 9.59, 6.933], [3.252, 0.528, 2.143], [0.413, 8.99, 7.574], [4.78, 2.054, 5.986], [9.172, 6.513, 7.975], [2.856, 1.138, 7.586], [0.746, 0.944, 2.67], [7.229, 5.392, 9.036], [7.658, 8.36, 3.413], [6.678, 3.871, 6.642], [1.235, 6.668, 0.741], [4.201, 6.94, 8.544], [2.82, 8.773, 0.004], [3.474, 5.718, 0.467], [2.264, 7.759, 5.821], [9.945, 9.209, 0.475], [5.849, 0.045, 3.859], [7.706, 2.661, 3.97], [9.326, 7.889, 5.628], [2.582, 2.821, 3.431], [0.484, 5.606, 5.564], [1.67, 6.351, 8.258], [3.249, 0.359, 5.01], [8.805, 3.639, 7.981], [5.778, 2.485, 1.762], [7.977, 0.108, 6.614], [1.249, 4.089, 1.441], [8.274, 3.951, 1.381], [0.65, 1.686, 0.318], [4.974, 0.489, 9.885], [0.05, 0.283, 5.188], [6.057, 5.679, 2.141], [5.219, 3.73, 9.047], [6.676, 6.705, 6.686], [1.176, 3.589, 8.471], [8.428, 5.695, 3.783], [3.014, 5.654, 3.218]], "Si": [[0.118, 2.887, 7.494], [7.551, 6.714, 8.024], [9.594, 0.005, 6.69], [3.895, 0.739, 6.441]], "Ta": [[1.994, 2.261, 1.69], [0.699, 7.108, 6.716]], "Y": [[4.628, 1.802, 3.609], [6.558, 0.004, 8.36], [3.201, 4.334, 8.691], [1.552, 0.208, 9.011], [8.475, 4.203, 5.386], [9.648, 4.929, 9.777], [2.144, 4.345, 4.936], [1.651, 9.48, 3.98], [5.625, 6.605, 0.164], [7.985, 0.431, 4.228], [4.536, 7.418, 6.432]]}}, "structure_relaxed_by_dft": {"cubic_cell_side_angstrom": 10.062, "positions_angstrom": {"Al": [[4.791, 5.663, 3.413], [7.818, 5.466, 2.175], [7.471, 2.609, 2.163], [9.682, 0.641, 1.322], [5.903, 8.446, 3.236], [4.095, 9.568, 0.927], [5.067, 3.735, 5.982], [2.209, 5.561, 1.696], [8.959, 7.394, 4.066], [9.952, 7.729, 1.313], [2.679, 7.092, 9.536], [5.262, 2.254, 0.075], [6.924, 3.665, 8.397]], "O": [[9.991, 1.251, 7.677], [8.148, 1.004, 1.974], [3.61, 4.534, 6.567], [0.253, 7.935, 3.034], [4.943, 4.154, 4.296], [8.66, 6.559, 1.09], [3.326, 2.535, 0.369], [5.076, 7.211, 4.227], [6.916, 2.043, 9.157], [5.143, 8.318, 1.612], [0.283, 3.106, 5.872], [7.003, 7.961, 8.961], [4.936, 9.612, 6.972], [3.242, 0.517, 2.122], [0.516, 8.991, 7.545], [4.851, 2.001, 5.922], [9.197, 6.563, 8.025], [2.927, 1.217, 7.588], [0.737, 0.96, 2.655], [7.236, 5.397, 9.014], [7.657, 8.373, 3.447], [6.624, 3.897, 6.659], [1.232, 6.721, 0.765], [4.209, 6.892, 8.518], [2.834, 8.792, 9.99], [3.472, 5.739, 0.489], [2.362, 7.65, 5.92], [9.918, 9.231, 0.457], [5.831, 0.039, 3.823], [7.638, 2.695, 3.968], [9.423, 7.927, 5.654], [2.573, 2.81, 3.412], [0.479, 5.594, 5.597], [1.658, 6.27, 8.324], [3.248, 0.312, 5.042], [8.779, 3.646, 7.929], [5.764, 2.497, 1.769], [8.0, 0.025, 6.616], [1.262, 4.108, 1.416], [8.278, 3.96, 1.385], [0.626, 1.707, 0.324], [5.013, 0.488, 9.895], [0.045, 0.299, 5.157], [6.057, 5.665, 2.154], [5.216, 3.771, 9.108], [6.771, 6.704, 6.652], [1.143, 3.545, 8.446], [8.442, 5.719, 3.796], [2.979, 5.663, 3.24]], "Si": [[0.079, 2.864, 7.459], [7.579, 6.731, 8.031], [9.622, 9.995, 6.652], [3.932, 0.741, 6.44]], "Ta": [[1.969, 2.273, 1.679], [0.761, 7.067, 6.73]], "Y": [[4.618, 1.792, 3.582], [6.609, 0.014, 8.398], [3.171, 4.301, 8.728], [1.578, 0.276, 8.977], [8.413, 4.236, 5.414], [9.656, 4.973, 9.723], [2.133, 4.318, 4.95], [1.651, 9.511, 3.951], [5.619, 6.556, 0.146], [7.94, 0.463, 4.244], [4.64, 7.47, 6.448]]}}, "run_times": ["a learned potential's quench at 7 K/ps in LAMMPS, 4 melts to a run, 4 runs (400 atoms): 3,002 to 3,302 s each on 4 vCPUs (AMD EPYC).", "a learned potential's quench of 6 small cells in LAMMPS (79 atoms): 188 s on 4 vCPUs (AMD EPYC).", "r²SCAN relaxation, 6 runs (79 to 82 atoms): 19 to 46 s each on 16 vCPUs (AMD EPYC, Intel Xeon).", "r²SCAN single point, 6 runs (79 to 82 atoms): 7 to 13 s each on 16 vCPUs (Intel Xeon).", "HSE06 single point, 6 runs (79 to 82 atoms): 15 to 31 s each on 16 vCPUs (AMD EPYC, Intel Xeon)."]}